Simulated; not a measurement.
{"material": "Cmcm Ta₃N₅(110) on Pnna BiTaO₄(010)", "family": "junctions of semiconductors and insulators", "design": {"substrate": "BiTaO4", "film": "Ta3N5", "fit": 1}, "method": "One abrupt interface between two stoichiometric slabs in vacuum, at 0 K, with the film strained to the substrate. Indices are on the axes of each space group's standard setting. Each crystal was relaxed beforehand in r²SCAN+rVV10 in VASP. The learned potential PET-MAD ranked its faces and endings, and with D3 chose the arrangement, and but for magnetic metals and some other magnets set the film's thinning and inner displacements and each slab's far face, which DFT holds as they are. r²SCAN+rVV10 in our DFT code (PAW, 480 eV, dipole correction) relaxed up to 6 Å on each side of the interface, and the same atoms of each slab alone, for up to three pairs of endings. The values are those of the pair with the highest work of separation less the cost of its two cuts, which is the potential's less what the bare slabs gain in DFT. Band edges are those of the unstrained bulk crystals in HSE06, plus any spin–orbit shift from r²SCAN in VASP, lined up by the atoms' potentials in each slab's middle, and followed to the interface along any field there.", "check_against_measurements": {"summary": "The valence offsets were compared with published measurements on 103 pairs, whatever face was measured, and the conduction offsets on 40, many of them derived from measured gaps. They were 0.91 and 0.93 eV off (root mean square). Half of the valence offsets were within 0.38 eV, but 19 missed by over 1 eV, and the worst by 3.9 eV. Sorted afterwards, those with a face that is said to be made neutral by a partly filled plane, or with a warning of a field, did no better than predicting no change, and those with a gap of over 6 eV were about 1.2 eV off. The work and the dipole are unchecked. About a fifth of the library was added after this comparison: most of its magnets, ordered alloys and semimetals, every crystal of over 24 atoms, and those with Pr, Nd or a noble gas.", "properties": {"valence offset": {"bar": "missed, with a mean error in a change of 0.92 eV, against a bar of 0.35 and 1.76 for predicting no change", "least_change_taken_as_resolved": "0.95 eV"}, "conduction offset": {"bar": "missed, with a mean error in a change of 0.70 eV, against a bar of 0.35 and 1.42 for predicting no change", "least_change_taken_as_resolved": "0.95 eV"}}}, "known_limit": "Our DFT code often warns that a k-mesh, which is shifted off Γ, lacks the crystal's symmetry. For 107 bulk crystals with that warning, the HSE06 gaps were within 0.1 eV of VASP's. Its effect on the slabs is untested.", "warnings": ["Nothing tests how far the two crystals would react in time, or whether this interface could be grown. Other faces, endings or oxygen contents can give very different values."], "caution": "Some of these results are doubtful; see the notes after them.", "substrate": {"formula": "BiTaO4", "space_group": "Pnna", "lattice_lengths_A": [5.634, 11.756, 4.963], "face": "(010)", "cells_in_the_ending": 1, "outer_planes_before_relaxing": "Bi, O₂ at 1.1 Å, O₂ at 2.3 Å, Ta₂ at 2.9 Å (the cut goes through a plane of Bi₂, and leaves it partly filled, with Bi)", "on_the_relaxed_bare_face": "each element's outermost atom lies at a depth of 0.0 Å for Bi, 0.4 Å for O and 2.2 Å for Ta", "hse06_gap_eV": 4.21, "r2scan_rvv10_gap_without_spin_orbit_coupling_eV": 3.47, "spin_orbit_coupling_included": true, "bare_ionisation_energy_eV": 5.96, "bare_electron_affinity_eV": 1.75}, "film": {"formula": "Ta3N5", "space_group": "Cmcm", "lattice_lengths_A": [3.874, 10.24, 10.272], "face": "(110)", "cells_in_the_ending": 1, "outer_planes_before_relaxing": "N₃, Ta₃ at 0.6 Å, N₂ at 0.9 Å, N₂ at 1.3 Å", "on_the_relaxed_bare_face": "each element's outermost atom lies at a depth of 0.0 Å for N and 0.6 Å for Ta", "note": "The lattice lengths are the unstrained crystal's, and the bare levels the strained film's.", "hse06_gap_eV": 2.24, "r2scan_rvv10_gap_without_spin_orbit_coupling_eV": 1.58, "spin_orbit_coupling_included": true, "bare_ionisation_energy_eV": 6.36, "bare_electron_affinity_eV": 4.13}, "fit": "1 cell of Ta₃N₅(110) on 2 of BiTaO₄(010), with [1-10] along [100], in 55.9 Å² and 208 atoms; the film is strained by +2.9% and −3.4% in the plane and −0.1% along its normal", "values": {"valence_offset_eV": 1.36, "conduction_offset_eV": -0.62, "work_of_separation_J_per_m2": 0.85, "shortest_distance_across_A": 1.94, "interface_dipole_eV": 1.75, "alignment": "straddling (type I), with the lower conduction edge in Ta₃N₅ and the higher valence edge in Ta₃N₅"}, "standard_errors": {}, "definitions": {"valence_offset_eV": "The film's valence edge less the substrate's.", "conduction_offset_eV": "The film's conduction edge less the substrate's.", "work_of_separation_J_per_m2": "The energy to part the interface into two relaxed slabs, with the film still strained.", "shortest_distance_across_A": "The shortest distance between an atom of the substrate and one of the film.", "interface_dipole_eV": "How far joining raises the film's levels against the substrate's, from where a common vacuum level puts them."}, "search": ["the learned potential PET-MAD, with D3's dispersion, relaxed 32 placings, and has a work of separation of 0.95 J/m² for this one", "BiTaO₄ ends, before relaxing and in one cell of its face, in Bi, O₂ at 1.1 Å, O₂ at 2.3 Å, Ta₂ at 2.9 Å (the cut goes through a plane of Bi₂, and leaves it partly filled, with Bi)", "Ta₃N₅ ends, before relaxing and in one cell of its face, in N₃, Ta₃ at 0.6 Å, N₂ at 0.9 Å, N₂ at 1.3 Å"], "other_endings": [], "bonding": "shortest distance across 1.94 Å (Ta–O, the film's atom first); contacts within 1.17 times their covalent radii and 0.7 Å of both atoms' shortest: Ta–O 3.6 per nm² at 1.94–2.12 Å, N–Bi 1.8 per nm² at 2.51 Å, Ta–Bi 1.8 per nm² at 3.19 Å", "structure": {"cell_A": [[0.0, 5.634, 0.0], [-9.926, 0.0, 0.0], [0.0, 0.0, 61.44]], "symbols": "Bi O O O O Ta Ta O O O O Bi Bi O O O O Ta Ta O O O O Bi Bi O O O O Ta Ta O O O O Bi Bi O O O O Ta Ta O O O O Bi Bi O O O O Ta Ta O O O O Bi Bi O O O O Ta Ta O O O O Bi Bi O O O O Ta Ta O O O O Bi Bi O O O O Ta Ta O O O O Bi N N N Ta Ta Ta N N N N Ta Ta Ta N N N N N N Ta Ta Ta N N N N Ta Ta Ta N N N N N N Ta Ta Ta N N N N Ta Ta Ta N N N N N N Ta Ta Ta N N N N Ta Ta Ta N N N N N N Ta Ta Ta N N N N Ta Ta Ta N N N N N N Ta Ta Ta N N N N Ta Ta Ta N N N N N N Ta Ta Ta N N N N Ta Ta Ta N N N", "substrate_atoms": 96, "positions_from_the_learned_potential_A": [[-1.39, 4.12, 6.9], [-4.66, 5.0, 7.62], [-0.61, 2.3, 7.48], [-2.52, 0.7, 8.73], [-2.39, 3.68, 8.71], [-1.25, 1.94, 9.28], [-3.83, 4.87, 9.37], [-4.99, 0.69, 10.05], [-9.87, 3.45, 10.0], [-2.94, 5.13, 11.15], [-2.09, 2.34, 11.05], [-1.36, 4.23, 12.25], [-3.6, 1.41, 12.25], [-2.04, 0.49, 13.39], [-2.92, 3.31, 13.39], [-0.04, 4.84, 14.54], [-4.93, 2.02, 14.54], [-3.72, 3.58, 15.19], [-1.24, 0.76, 15.19], [-2.45, 4.84, 15.83], [-2.52, 2.02, 15.83], [-0.44, 0.49, 16.98], [-4.52, 3.31, 16.98], [-1.12, 4.23, 18.13], [-3.84, 1.41, 18.13], [-4.52, 5.14, 19.27], [-0.44, 2.33, 19.27], [-2.52, 0.79, 20.42], [-2.45, 3.61, 20.42], [-1.24, 2.05, 21.06], [-3.72, 4.87, 21.06], [-4.93, 0.79, 21.71], [-0.04, 3.61, 21.71], [-2.92, 5.14, 22.86], [-2.04, 2.33, 22.86], [-1.36, 4.23, 24.0], [-3.6, 1.41, 24.0], [-2.01, 0.49, 25.07], [-2.91, 3.36, 25.22], [-0.07, 4.76, 26.21], [-4.96, 2.11, 26.32], [-3.63, 3.58, 27.02], [-1.08, 0.67, 26.88], [-2.53, 5.0, 27.52], [-2.49, 1.94, 27.46], [-0.22, 0.52, 28.53], [-3.87, 3.29, 29.02], [-3.48, 1.07, 29.26], [-6.35, 4.12, 6.9], [-9.62, 5.0, 7.62], [-5.57, 2.3, 7.48], [-7.48, 0.7, 8.73], [-7.35, 3.68, 8.71], [-6.22, 1.94, 9.28], [-8.79, 4.87, 9.37], [-0.02, 0.69, 10.05], [-4.91, 3.45, 10.0], [-7.91, 5.13, 11.15], [-7.05, 2.34, 11.05], [-6.32, 4.23, 12.25], [-8.57, 1.41, 12.25], [-7.01, 0.49, 13.39], [-7.88, 3.31, 13.39], [-5.0, 4.84, 14.54], [-9.89, 2.02, 14.54], [-8.69, 3.58, 15.19], [-6.2, 0.76, 15.19], [-7.41, 4.84, 15.83], [-7.48, 2.02, 15.83], [-5.4, 0.49, 16.98], [-9.49, 3.31, 16.98], [-6.08, 4.23, 18.13], [-8.8, 1.41, 18.13], [-9.49, 5.14, 19.27], [-5.4, 2.33, 19.27], [-7.48, 0.79, 20.42], [-7.41, 3.61, 20.42], [-6.2, 2.05, 21.06], [-8.69, 4.87, 21.06], [-9.89, 0.79, 21.71], [-5.0, 3.61, 21.71], [-7.88, 5.14, 22.86], [-7.01, 2.33, 22.86], [-6.32, 4.23, 24.0], [-8.57, 1.41, 24.0], [-7.01, 0.49, 25.13], [-7.84, 3.33, 25.26], [-5.05, 4.81, 26.49], [-0.04, 2.1, 26.18], [-8.76, 3.47, 27.03], [-6.11, 0.76, 26.89], [-7.61, 4.89, 27.68], [-7.62, 1.94, 27.51], [-5.57, 0.89, 28.7], [-9.7, 3.2, 28.89], [-8.2, 0.61, 29.33], [-0.14, 2.09, 54.54], [-6.55, 2.02, 54.51], [-3.35, 2.76, 54.25], [-8.31, 2.91, 53.98], [-5.2, 3.43, 53.78], [-1.46, 3.44, 53.77], [-9.55, 4.48, 53.49], [-7.03, 4.54, 53.89], [-2.05, 5.45, 53.46], [-4.66, 5.36, 53.2], [-6.46, 0.54, 53.1], [-0.26, 0.57, 53.04], [-3.36, 1.16, 52.79], [-8.31, 1.69, 52.5], [-1.6, 2.37, 52.23], [-5.11, 2.37, 52.23], [-0.17, 0.39, 50.95], [-6.58, 0.36, 50.95], [-3.35, 1.02, 50.71], [-8.32, 1.43, 50.48], [-5.24, 2.09, 50.24], [-1.49, 2.09, 50.23], [-9.61, 2.93, 49.89], [-7.04, 2.93, 49.91], [-2.08, 3.86, 49.66], [-4.66, 3.84, 49.62], [-6.46, 4.69, 49.34], [-0.27, 4.69, 49.35], [-3.36, 5.35, 49.11], [-8.33, 0.14, 48.94], [-1.61, 0.81, 48.68], [-5.12, 0.81, 48.69], [-0.17, 4.57, 47.31], [-6.58, 4.56, 47.31], [-3.36, 5.25, 47.06], [-8.33, 0.03, 46.89], [-5.23, 0.69, 46.66], [-1.5, 0.69, 46.65], [-9.62, 1.52, 46.34], [-7.04, 1.53, 46.38], [-2.08, 2.45, 46.03], [-4.66, 2.43, 46.0], [-6.46, 3.28, 45.72], [-0.27, 3.28, 45.72], [-3.36, 3.94, 45.49], [-8.33, 4.36, 45.31], [-1.61, 5.04, 45.06], [-5.12, 5.04, 45.07], [-0.17, 3.16, 43.69], [-6.58, 3.15, 43.69], [-3.36, 3.84, 43.44], [-8.33, 4.25, 43.26], [-5.23, 4.92, 43.04], [-1.5, 4.91, 43.03], [-9.62, 0.11, 42.72], [-7.04, 0.12, 42.76], [-2.08, 1.04, 42.41], [-4.66, 1.02, 42.37], [-6.46, 1.87, 42.1], [-0.27, 1.87, 42.1], [-3.36, 2.53, 41.87], [-8.33, 2.95, 41.69], [-1.61, 3.63, 41.44], [-5.12, 3.63, 41.45], [-0.17, 1.75, 40.07], [-6.58, 1.74, 40.07], [-3.36, 2.43, 39.82], [-8.33, 2.84, 39.64], [-5.23, 3.5, 39.41], [-1.5, 3.5, 39.41], [-9.62, 4.34, 39.1], [-7.04, 4.35, 39.14], [-2.08, 5.26, 38.79], [-4.66, 5.25, 38.75], [-6.46, 0.46, 38.48], [-0.27, 0.46, 38.48], [-3.36, 1.12, 38.25], [-8.33, 1.54, 38.07], [-1.61, 2.21, 37.82], [-5.12, 2.21, 37.82], [-0.17, 0.34, 36.45], [-6.58, 0.33, 36.45], [-3.36, 1.02, 36.2], [-8.33, 1.43, 36.02], [-5.23, 2.09, 35.79], [-1.5, 2.09, 35.79], [-9.62, 2.9, 35.41], [-7.04, 2.94, 35.63], [-2.07, 3.88, 35.24], [-4.65, 3.83, 35.17], [-6.44, 4.67, 34.97], [-0.27, 4.67, 34.79], [-3.33, 5.34, 34.6], [-8.35, 0.13, 34.46], [-1.61, 0.82, 34.13], [-5.14, 0.76, 34.23], [-0.18, 4.49, 32.76], [-6.64, 4.43, 32.99], [-3.35, 5.11, 32.59], [-8.39, 5.62, 32.44], [-5.26, 0.58, 32.21], [-1.45, 0.53, 32.07], [-9.61, 1.39, 31.59], [-7.04, 1.43, 31.91], [-2.05, 2.22, 31.11], [-4.61, 2.28, 31.55], [-6.48, 3.37, 31.46], [-0.27, 3.32, 30.75], [-3.42, 3.82, 30.99], [-8.23, 4.21, 30.85], [-1.66, 4.78, 30.57], [-5.21, 4.78, 30.77]], "relaxed_positions_A": [[-1.39, 4.12, 6.9], [-4.66, 5.0, 7.62], [-0.61, 2.3, 7.48], [-2.52, 0.7, 8.73], [-2.39, 3.68, 8.71], [-1.25, 1.94, 9.28], [-3.83, 4.87, 9.37], [-4.99, 0.69, 10.05], [-9.87, 3.45, 10.0], [-2.94, 5.13, 11.15], [-2.09, 2.34, 11.05], [-1.36, 4.23, 12.25], [-3.6, 1.41, 12.25], [-2.04, 0.49, 13.39], [-2.92, 3.31, 13.39], [-0.04, 4.84, 14.54], [-4.93, 2.02, 14.54], [-3.72, 3.58, 15.19], [-1.24, 0.76, 15.19], [-2.45, 4.84, 15.83], [-2.52, 2.02, 15.83], [-0.44, 0.49, 16.98], [-4.52, 3.31, 16.98], [-1.12, 4.23, 18.13], [-3.84, 1.41, 18.13], [-4.52, 5.14, 19.27], [-0.44, 2.33, 19.27], [-2.52, 0.79, 20.42], [-2.45, 3.61, 20.42], [-1.24, 2.05, 21.06], [-3.72, 4.87, 21.06], [-4.93, 0.79, 21.71], [-0.04, 3.61, 21.71], [-2.92, 5.14, 22.86], [-2.04, 2.33, 22.86], [-1.36, 4.23, 24.0], [-3.6, 1.41, 24.0], [-2.0, 0.49, 25.05], [-2.91, 3.34, 25.2], [-0.03, 4.8, 26.17], [-4.97, 2.12, 26.29], [-3.63, 3.58, 27.01], [-1.08, 0.67, 26.87], [-2.5, 4.97, 27.49], [-2.51, 1.92, 27.44], [-0.23, 0.51, 28.52], [-3.88, 3.29, 29.0], [-3.47, 1.09, 29.26], [-6.35, 4.12, 6.9], [-9.62, 5.0, 7.62], [-5.57, 2.3, 7.48], [-7.48, 0.7, 8.73], [-7.35, 3.68, 8.71], [-6.22, 1.94, 9.28], [-8.79, 4.87, 9.37], [-0.02, 0.69, 10.05], [-4.91, 3.45, 10.0], [-7.91, 5.13, 11.15], [-7.05, 2.34, 11.05], [-6.32, 4.23, 12.25], [-8.57, 1.41, 12.25], [-7.01, 0.49, 13.39], [-7.88, 3.31, 13.39], [-5.0, 4.84, 14.54], [-9.89, 2.02, 14.54], [-8.69, 3.58, 15.19], [-6.2, 0.76, 15.19], [-7.41, 4.84, 15.83], [-7.48, 2.02, 15.83], [-5.4, 0.49, 16.98], [-9.49, 3.31, 16.98], [-6.08, 4.23, 18.13], [-8.8, 1.41, 18.13], [-9.49, 5.14, 19.27], [-5.4, 2.33, 19.27], [-7.48, 0.79, 20.42], [-7.41, 3.61, 20.42], [-6.2, 2.05, 21.06], [-8.69, 4.87, 21.06], [-9.89, 0.79, 21.71], [-5.0, 3.61, 21.71], [-7.88, 5.14, 22.86], [-7.01, 2.33, 22.86], [-6.32, 4.23, 24.0], [-8.57, 1.41, 24.0], [-7.0, 0.49, 25.11], [-7.85, 3.32, 25.24], [-5.05, 4.82, 26.48], [-0.07, 2.13, 26.17], [-8.76, 3.48, 27.03], [-6.11, 0.77, 26.89], [-7.59, 4.88, 27.68], [-7.64, 1.94, 27.48], [-5.56, 0.93, 28.68], [-9.68, 3.21, 28.9], [-8.21, 0.61, 29.34], [-0.13, 2.07, 54.54], [-6.54, 2.0, 54.51], [-3.35, 2.75, 54.25], [-8.31, 2.9, 53.98], [-5.2, 3.41, 53.78], [-1.46, 3.42, 53.77], [-9.55, 4.46, 53.49], [-7.02, 4.53, 53.9], [-2.04, 5.43, 53.46], [-4.65, 5.34, 53.21], [-6.46, 0.53, 53.1], [-0.26, 0.55, 53.04], [-3.35, 1.14, 52.79], [-8.31, 1.67, 52.5], [-1.59, 2.35, 52.23], [-5.11, 2.35, 52.23], [-0.17, 0.37, 50.95], [-6.58, 0.35, 50.96], [-3.35, 1.0, 50.71], [-8.32, 1.42, 50.48], [-5.24, 2.07, 50.24], [-1.49, 2.08, 50.23], [-9.61, 2.92, 49.89], [-7.04, 2.91, 49.91], [-2.08, 3.85, 49.66], [-4.66, 3.83, 49.62], [-6.46, 4.67, 49.34], [-0.27, 4.68, 49.35], [-3.36, 5.33, 49.11], [-8.33, 0.12, 48.94], [-1.6, 0.8, 48.69], [-5.12, 0.8, 48.69], [-0.17, 4.56, 47.31], [-6.57, 4.55, 47.31], [-3.36, 5.23, 47.06], [-8.33, 0.01, 46.89], [-5.23, 0.68, 46.66], [-1.49, 0.67, 46.65], [-9.62, 1.51, 46.35], [-7.03, 1.52, 46.38], [-2.08, 2.43, 46.04], [-4.66, 2.42, 46.0], [-6.46, 3.26, 45.72], [-0.27, 3.27, 45.73], [-3.36, 3.92, 45.49], [-8.33, 4.34, 45.31], [-1.6, 5.02, 45.06], [-5.12, 5.02, 45.07], [-0.17, 3.15, 43.69], [-6.57, 3.14, 43.69], [-3.36, 3.82, 43.44], [-8.33, 4.24, 43.27], [-5.23, 4.9, 43.04], [-1.49, 4.89, 43.03], [-9.62, 0.1, 42.72], [-7.03, 0.11, 42.76], [-2.08, 1.02, 42.41], [-4.66, 1.01, 42.38], [-6.46, 1.85, 42.1], [-0.27, 1.86, 42.1], [-3.36, 2.51, 41.87], [-8.33, 2.93, 41.69], [-1.6, 3.61, 41.44], [-5.12, 3.61, 41.45], [-0.17, 1.74, 40.07], [-6.57, 1.72, 40.07], [-3.36, 2.41, 39.82], [-8.33, 2.83, 39.64], [-5.23, 3.49, 39.42], [-1.49, 3.48, 39.41], [-9.62, 4.32, 39.1], [-7.03, 4.33, 39.14], [-2.08, 5.25, 38.79], [-4.66, 5.23, 38.75], [-6.46, 0.44, 38.48], [-0.27, 0.45, 38.48], [-3.36, 1.1, 38.25], [-8.33, 1.52, 38.07], [-1.6, 2.2, 37.82], [-5.12, 2.2, 37.83], [-0.17, 0.33, 36.45], [-6.57, 0.31, 36.45], [-3.36, 1.0, 36.2], [-8.33, 1.42, 36.02], [-5.23, 2.08, 35.79], [-1.49, 2.07, 35.79], [-9.61, 2.89, 35.43], [-7.04, 2.91, 35.57], [-2.07, 3.84, 35.18], [-4.64, 3.82, 35.18], [-6.44, 4.65, 34.96], [-0.27, 4.66, 34.8], [-3.34, 5.32, 34.6], [-8.34, 0.08, 34.47], [-1.6, 0.79, 34.14], [-5.13, 0.75, 34.23], [-0.17, 4.49, 32.75], [-6.59, 4.44, 32.98], [-3.36, 5.1, 32.59], [-8.38, 5.6, 32.45], [-5.26, 0.58, 32.21], [-1.43, 0.54, 32.07], [-9.59, 1.4, 31.64], [-7.03, 1.43, 31.9], [-2.02, 2.21, 31.07], [-4.58, 2.27, 31.55], [-6.46, 3.37, 31.44], [-0.28, 3.33, 30.77], [-3.42, 3.83, 31.0], [-8.2, 4.25, 30.85], [-1.65, 4.79, 30.57], [-5.2, 4.79, 30.73]], "largest_force_eV_per_A": 0.022}, "notes_on_the_results": {"warnings": ["BiTaO₄'s bare levels, and so the dipole, are those of its partly filled plane, and may be far from a real surface's. So may the line-up, where the crystals hardly bond."]}, "run_times": ["structure search with the learned potential PET-MAD and D3 (208 atoms): 711 s on 16 vCPUs (AMD EPYC).", "r²SCAN+rVV10 potentials and edges of a bulk crystal in our DFT code, 2 runs (16 to 24 atoms): 6 s each on 16 vCPUs (AMD EPYC).", "HSE06 band edges of a bulk crystal in our DFT code (24 atoms): 16 s on 60 vCPUs (AMD EPYC).", "HSE06 band edges of a bulk crystal in our DFT code (16 atoms): 13 s on 16 vCPUs (AMD EPYC).", "r²SCAN+rVV10 relaxation of a slab in our DFT code, 3 runs (96 to 208 atoms): 249 to 835 s each on 16 vCPUs (AMD EPYC, Intel Xeon).", "r²SCAN+rVV10 single point of a slab in our DFT code, 3 runs (96 to 208 atoms): 57 to 277 s each on 16 vCPUs (AMD EPYC, Intel Xeon)."]}